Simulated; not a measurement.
{"series": "Ordered monolayers: R = butyl; Si(111), with one H on each top Si atom; 3.91 molecules per nm²", "what_changes": "the head", "about": "These values are gathered from the members' own records, and the series may have further members that aren't given here. A pair of members is compared in the methods that have both. The methods disagree on it if two put it in opposite orders, each by more than any stated margin, and it's otherwise too close to tell if one is within that margin. Signs are counted likewise. A percentage is null where the mean size is within the margin. Agreement between methods doesn't show that they're right.", "quantities": [{"quantity": "the energy of the equation, per molecule, in eV", "methods_and_checks": ["Plane-wave PAW DFT in VASP 6.6.1, at 0 K with no vibrations. rev-vdW-DF2 relaxed the structures, and r²SCAN+rVV10, optB88-vdW and BEEF-vdW are single points on those. These calculations missed our marks against measured monolayers, as their changes of work function are off by 69 to 87%, mostly too negative, and their energies are unchecked. A second, harder search of 55 random layers found a packing over 0.1 eV lower for 3 of them, by up to 0.3 eV (16%). It moved their changes of work function, which depend strongly on the packing, by about 0.14 eV (12%) on average, and by up to 1.6 eV."], "members": [{"member": "Si–H* + R–CH=CH₂ → Si–CH₂CH₂R*", "rev-vdW-DF2": -1.67, "r²SCAN+rVV10": -1.74, "optB88-vdW": -1.79, "BEEF-vdW": -1.39}, {"member": "Si–H* + R–C≡CH → Si–CH=CHR*", "rev-vdW-DF2": -2.32, "r²SCAN+rVV10": -2.38, "optB88-vdW": -2.44, "BEEF-vdW": -2.14}], "agreement": {"margin": 0.1, "all methods": {"on_each_member's_sign": {"agree": 2, "disagree": 0}, "on_each_pair's_order": {"agree": 1, "disagree": 0}}, "r²SCAN+rVV10 against rev-vdW-DF2": {"on_each_member's_sign": {"agree": 2, "disagree": 0}, "on_each_pair's_order": {"agree": 1, "disagree": 0}, "mean_difference": -0.065, "mean_absolute_difference_as_percent_of_the_mean_size": 3.3, "mean_absolute_difference_in_changes_between_members_as_percent_of_their_mean_size": 1.5}, "optB88-vdW against rev-vdW-DF2": {"on_each_member's_sign": {"agree": 2, "disagree": 0}, "on_each_pair's_order": {"agree": 1, "disagree": 0}, "mean_difference": -0.12, "mean_absolute_difference_as_percent_of_the_mean_size": 6.0, "mean_absolute_difference_in_changes_between_members_as_percent_of_their_mean_size": 0.0}, "BEEF-vdW against rev-vdW-DF2": {"on_each_member's_sign": {"agree": 2, "disagree": 0}, "on_each_pair's_order": {"agree": 1, "disagree": 0}, "mean_difference": 0.23, "mean_absolute_difference_as_percent_of_the_mean_size": 11.5, "mean_absolute_difference_in_changes_between_members_as_percent_of_their_mean_size": 15.4}}}, {"quantity": "the change of work function, in eV", "methods_and_checks": ["Plane-wave PAW DFT in VASP 6.6.1, at 0 K with no vibrations. rev-vdW-DF2 relaxed the structures, and r²SCAN+rVV10, optB88-vdW and BEEF-vdW are single points on those. These calculations missed our marks against measured monolayers, as their changes of work function are off by 69 to 87%, mostly too negative, and their energies are unchecked. A second, harder search of 55 random layers found a packing over 0.1 eV lower for 3 of them, by up to 0.3 eV (16%). It moved their changes of work function, which depend strongly on the packing, by about 0.14 eV (12%) on average, and by up to 1.6 eV."], "members": [{"member": "Si–H* + R–CH=CH₂ → Si–CH₂CH₂R*", "rev-vdW-DF2": -0.73, "r²SCAN+rVV10": -0.73, "optB88-vdW": -0.73, "BEEF-vdW": -0.72}, {"member": "Si–H* + R–C≡CH → Si–CH=CHR*", "rev-vdW-DF2": -1.02, "r²SCAN+rVV10": -1.04, "optB88-vdW": -1.02, "BEEF-vdW": -1.01}], "agreement": {"margin": 0.3, "all methods": {"on_each_member's_sign": {"agree": 2, "disagree": 0}, "on_each_pair's_order": {"agree": 0, "disagree": 0, "too_close_to_tell": 1}}, "r²SCAN+rVV10 against rev-vdW-DF2": {"on_each_member's_sign": {"agree": 2, "disagree": 0}, "on_each_pair's_order": {"agree": 0, "disagree": 0, "too_close_to_tell": 1}, "mean_difference": -0.01, "mean_absolute_difference_as_percent_of_the_mean_size": 1.1, "mean_absolute_difference_in_changes_between_members_as_percent_of_their_mean_size": null}, "optB88-vdW against rev-vdW-DF2": {"on_each_member's_sign": {"agree": 2, "disagree": 0}, "on_each_pair's_order": {"agree": 0, "disagree": 0, "too_close_to_tell": 1}, "mean_difference": 0.0, "mean_absolute_difference_as_percent_of_the_mean_size": 0.0, "mean_absolute_difference_in_changes_between_members_as_percent_of_their_mean_size": null}, "BEEF-vdW against rev-vdW-DF2": {"on_each_member's_sign": {"agree": 2, "disagree": 0}, "on_each_pair's_order": {"agree": 0, "disagree": 0, "too_close_to_tell": 1}, "mean_difference": 0.01, "mean_absolute_difference_as_percent_of_the_mean_size": 1.1, "mean_absolute_difference_in_changes_between_members_as_percent_of_their_mean_size": null}}}]}